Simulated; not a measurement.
{"series": "Paramagnetic pairs with N on a site of O in β-Ga₂O₃, at the charge +2", "what_changes": "its partner (a small v is a vacancy)", "about": "These values are gathered from the members' own records, and the series may have further members that aren't given here. A pair of members is compared in the methods that have both. The methods disagree on it if two put it in opposite orders, each by more than any stated margin, and it's otherwise too close to tell if one is within that margin. Signs are counted likewise. A percentage is null where the mean size is within the margin. Agreement between methods doesn't show that they're right.", "quantities": [{"quantity": "the principal hyperfine coupling of ⁶⁹Ga, for the shell and along the axis where it's largest in HSE06, in MHz", "methods_and_checks": ["These are calculated by DFT in VASP, in HSE06, a dielectric-dependent PBE0, r²SCAN and PBEsol, all at HSE06's static structure, with no spin–orbit coupling. Even in the hybrids, a small isotropic part can be off by tens of per cent or more for that reason, as each record's tests on radicals show. Each cell has one k-point. For the same spin density a coupling goes as 1/S. Against measured couplings, HSE06's median error in size was 7% for nuclei other than transition-metal guests' own, which passed our check, and 39% for those, which missed it: d³ and d⁵ ions were too small, and the d⁷ and d⁸ ions of Co, Ni and Cu too large."], "members": [{"member": "Li_Ga, S = 1/2", "note": "on site 1 of Ga's 2 kinds (4 O at a mean 1.84 Å in the crystal) and site 3 of O's 3 kinds (3 Ga at a mean 1.87 Å in the crystal)", "HSE06": 43.3, "DD-PBE0": 42.0, "r²SCAN": 57.4, "PBEsol": 82.2}, {"member": "Zn_Ga, S = 1", "note": "on site 1 of Ga's 2 kinds (4 O at a mean 1.84 Å in the crystal) and site 1 of O's 3 kinds (3 Ga at a mean 1.91 Å in the crystal); another state is close", "HSE06": 44.9, "DD-PBE0": 44.3, "r²SCAN": 53.3, "PBEsol": 60.6}, {"member": "v_O, S = 1/2", "note": "on site 2 of O's 3 kinds (4 Ga at a mean 2.01 Å in the crystal) and site 3 of O's 3 kinds (3 Ga at a mean 1.87 Å in the crystal)", "HSE06": -132.0, "DD-PBE0": -133.0, "r²SCAN": -138.0, "PBEsol": -121.0}], "agreement": {"margin": 1.0, "all methods": {"on_each_member's_sign": {"agree": 3, "disagree": 0}, "on_each_pair's_order": {"agree": 2, "disagree": 1}}, "DD-PBE0 against HSE06": {"on_each_member's_sign": {"agree": 3, "disagree": 0}, "on_each_pair's_order": {"agree": 3, "disagree": 0}, "mean_difference": -0.967, "mean_absolute_difference_as_percent_of_the_mean_size": 1.3, "mean_absolute_difference_in_changes_between_members_as_percent_of_their_mean_size": 0.4}, "r²SCAN against HSE06": {"on_each_member's_sign": {"agree": 3, "disagree": 0}, "on_each_pair's_order": {"agree": 2, "disagree": 1}, "mean_difference": 5.5, "mean_absolute_difference_as_percent_of_the_mean_size": 12.9, "mean_absolute_difference_in_changes_between_members_as_percent_of_their_mean_size": 11.4}, "PBEsol against HSE06": {"on_each_member's_sign": {"agree": 3, "disagree": 0}, "on_each_pair's_order": {"agree": 2, "disagree": 1}, "mean_difference": 21.9, "mean_absolute_difference_as_percent_of_the_mean_size": 29.8, "mean_absolute_difference_in_changes_between_members_as_percent_of_their_mean_size": 15.8}}}, {"quantity": "the principal hyperfine coupling of ¹⁷O, for the shell and along the axis where it's largest in HSE06, in MHz", "methods_and_checks": ["These are calculated by DFT in VASP, in HSE06, a dielectric-dependent PBE0, r²SCAN and PBEsol, all at HSE06's static structure, with no spin–orbit coupling. Even in the hybrids, a small isotropic part can be off by tens of per cent or more for that reason, as each record's tests on radicals show. Each cell has one k-point. For the same spin density a coupling goes as 1/S. Against measured couplings, HSE06's median error in size was 7% for nuclei other than transition-metal guests' own, which passed our check, and 39% for those, which missed it: d³ and d⁵ ions were too small, and the d⁷ and d⁸ ions of Co, Ni and Cu too large."], "members": [{"member": "Li_Ga, S = 1/2", "note": "on site 1 of Ga's 2 kinds (4 O at a mean 1.84 Å in the crystal) and site 3 of O's 3 kinds (3 Ga at a mean 1.87 Å in the crystal)", "HSE06": -92.3, "DD-PBE0": -92.6, "r²SCAN": -101.0, "PBEsol": -81.6}, {"member": "Zn_Ga, S = 1", "note": "on site 1 of Ga's 2 kinds (4 O at a mean 1.84 Å in the crystal) and site 1 of O's 3 kinds (3 Ga at a mean 1.91 Å in the crystal); another state is close", "HSE06": -51.4, "DD-PBE0": -51.8, "PBEsol": -39.1}, {"member": "v_O, S = 1/2", "note": "on site 2 of O's 3 kinds (4 Ga at a mean 2.01 Å in the crystal) and site 3 of O's 3 kinds (3 Ga at a mean 1.87 Å in the crystal)", "HSE06": -58.0, "DD-PBE0": -57.7, "r²SCAN": -65.0, "PBEsol": -66.4}]}]}